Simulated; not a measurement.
{"material": "P4₂/m PdS(001) on P-4m2 HgCdTe₂(001) [zincblende (100)]", "family": "junctions of semiconductors and insulators", "design": {"substrate": "HgCdTe2", "film": "PdS", "fit": 1}, "method": "One abrupt interface between two stoichiometric slabs in vacuum, at 0 K, with the film strained to the substrate. Indices are on the axes of each space group's standard setting. Each crystal was relaxed beforehand in r²SCAN+rVV10 in VASP. The learned potential PET-MAD ranked its faces and endings, and with D3 chose the arrangement, and but for magnetic metals and some other magnets set the film's thinning and inner displacements and each slab's far face, which DFT holds as they are. r²SCAN+rVV10 in our DFT code (PAW, 480 eV, dipole correction) relaxed up to 6 Å on each side of the interface, and the same atoms of each slab alone, for up to three pairs of endings. The values are those of the pair with the highest work of separation less the cost of its two cuts, which is the potential's less what the bare slabs gain in DFT. Band edges are those of the unstrained bulk crystals in HSE06, plus any spin–orbit shift from r²SCAN in VASP, lined up by the atoms' potentials in each slab's middle, and followed to the interface along any field there.", "check_against_measurements": {"summary": "The valence offsets were compared with published measurements on 103 pairs, whatever face was measured, and the conduction offsets on 40, many of them derived from measured gaps. They were 0.91 and 0.93 eV off (root mean square). Half of the valence offsets were within 0.38 eV, but 19 missed by over 1 eV, and the worst by 3.9 eV. Sorted afterwards, those with a face that is said to be made neutral by a partly filled plane, or with a warning of a field, did no better than predicting no change, and those with a gap of over 6 eV were about 1.2 eV off. The work and the dipole are unchecked. About a fifth of the library was added after this comparison: most of its magnets, ordered alloys and semimetals, every crystal of over 24 atoms, and those with Pr, Nd or a noble gas.", "properties": {"valence offset": {"bar": "missed, with a mean error in a change of 0.92 eV, against a bar of 0.35 and 1.76 for predicting no change", "least_change_taken_as_resolved": "0.95 eV"}, "conduction offset": {"bar": "missed, with a mean error in a change of 0.70 eV, against a bar of 0.35 and 1.42 for predicting no change", "least_change_taken_as_resolved": "0.95 eV"}}}, "warnings": ["Spin–orbit coupling may close or invert HgCdTe₂'s gap, which these edges don't allow for, so they may be out by a few tenths of an eV.", "Under this face, HgCdTe₂'s ordered cell has planes with unlike shares of Hg and Cd, where a random alloy's are alike. So its bare levels and the values belong to this ordering and ending, and needn't be the alloy's.", "HgCdTe₂ is a small ordered cell, which stands for a crystal whose mixed atoms are usually disordered. Its gap and band edges may differ from a random one's by a few tenths of an eV.", "Nothing tests how far the two crystals would react in time, or whether this interface could be grown. Other faces, endings or oxygen contents can give very different values."], "caution": "Some of these results are doubtful; see the notes after them.", "substrate": {"formula": "HgCdTe2", "space_group": "P-4m2", "lattice_lengths_A": [4.609, 4.609, 6.555], "face": "(001)", "cells_in_the_ending": 2, "outer_planes_before_relaxing": "Hg, Te₂ at 1.6 Å", "on_the_relaxed_bare_face": "each element's outermost atom lies at a depth of 0.0 Å for Hg, 0.1 Å for Te and 1.8 Å for Cd", "hse06_gap_eV": 0.43, "r2scan_rvv10_gap_without_spin_orbit_coupling_eV": 0.29, "spin_orbit_coupling_included": true, "bare_ionisation_energy_eV": 5.07, "bare_electron_affinity_eV": 4.63}, "film": {"formula": "PdS", "space_group": "P4_2/m", "lattice_lengths_A": [6.448, 6.448, 6.615], "face": "(001)", "cells_in_the_ending": 2, "outer_planes_before_relaxing": "Pd₃, Pd₂S₈ at 1.7 Å", "on_the_relaxed_bare_face": "each element's outermost atom lies at a depth of 0.0 Å for Pd and 0.3 Å for S", "note": "The lattice lengths are the unstrained crystal's, and the bare levels the strained film's.", "hse06_gap_eV": 0.88, "r2scan_rvv10_gap_without_spin_orbit_coupling_eV": 0.17, "spin_orbit_coupling_included": true, "bare_ionisation_energy_eV": 6.27, "bare_electron_affinity_eV": 5.39}, "fit": "2 cells of PdS(001) on 4 of HgCdTe₂(001), with [110] along [010], in 85.0 Å² and 176 atoms; the film is strained by +1.1% and +1.1% in the plane and −1.1% along its normal", "values": {"valence_offset_eV": -0.29, "conduction_offset_eV": 0.16, "work_of_separation_J_per_m2": 0.72, "shortest_distance_across_A": 2.39, "interface_dipole_eV": 0.91, "alignment": "straddling (type I), with the lower conduction edge in HgCdTe₂ and the higher valence edge in HgCdTe₂"}, "standard_errors": {"valence_offset_eV": 0.2, "conduction_offset_eV": 0.2, "interface_dipole_eV": 0.2}, "definitions": {"valence_offset_eV": "The film's valence edge less the substrate's.", "conduction_offset_eV": "The film's conduction edge less the substrate's.", "work_of_separation_J_per_m2": "The energy to part the interface into two relaxed slabs, with the film still strained.", "shortest_distance_across_A": "The shortest distance between an atom of the substrate and one of the film.", "interface_dipole_eV": "How far joining raises the film's levels against the substrate's, from where a common vacuum level puts them.", "standard_errors": "Rough allowances for tied endings, a field in a slab, charge in r²SCAN's bands or a semimetal's gap on the k-mesh. They aren't statistical, and leave out the method's own error."}, "search": ["the learned potential PET-MAD, with D3's dispersion, relaxed 32 placings, and has a work of separation of 0.69 J/m² for this one", "HgCdTe₂(001) is made neutral by a partly filled outer plane, and ends, before relaxing and in 2 cells of its face, in Hg, Te₂ at 1.6 Å", "PdS(001) is made neutral by a partly filled outer plane, and ends, before relaxing and in 2 cells of its face, in Pd₃, Pd₂S₈ at 1.7 Å", "HgCdTe₂'s indices are on its ordered cell's axes, and its (001) is the (100) face of its parent zincblende"], "other_endings": [], "bonding": "shortest distance across 2.39 Å (S–Hg, the film's atom first); contacts within 1.17 times their covalent radii and 0.7 Å of both atoms' shortest: S–Hg 1.2 per nm² at 2.39 Å, Pd–Te 5.9 per nm² at 2.67–2.86 Å, Pd–Hg 2.4 per nm² at 2.86–2.90 Å", "structure": {"cell_A": [[0.0, 9.218, 0.0], [-9.218, 0.0, 0.0], [0.0, 0.0, 60.48]], "symbols": "Hg Te Te Cd Cd Te Te Hg Hg Te Te Cd Cd Te Te Hg Hg Te Te Cd Cd Te Te Hg Hg Te Te Cd Cd Te Te Hg Hg Te Te Cd Cd Te Te Hg Hg Te Te Cd Cd Te Te Hg Hg Te Te Cd Cd Te Te Hg Hg Te Te Cd Cd Te Te Hg Pd Pd Pd S S S S Pd Pd S S S S Pd Pd Pd Pd Pd Pd S S S S Pd Pd S S S S Pd Pd Pd Pd Pd Pd S S S S Pd Pd S S S S Pd Pd Pd Pd Pd Pd S S S S Pd Pd S S S S Pd Pd Pd Pd Pd Pd S S S S Pd Pd S S S S Pd Pd Pd Pd Pd Pd S S S S Pd Pd S S S S Pd Pd Pd Pd Pd Pd S S S S Pd Pd S S S S Pd Pd Pd", "substrate_atoms": 64, "positions_from_the_learned_potential_A": [[-9.22, 0.0, 6.78], [-9.22, 6.58, 6.89], [-0.0, 2.63, 6.9], [-6.91, 2.3, 8.59], [-6.92, 6.9, 8.59], [-6.9, 4.6, 10.23], [-2.32, 4.6, 10.23], [0.0, 0.0, 11.87], [0.0, 4.61, 11.87], [-0.0, 6.91, 13.52], [0.0, 2.3, 13.52], [-6.91, 2.3, 15.15], [-6.91, 6.91, 15.15], [-6.91, 4.61, 16.78], [-2.3, 4.61, 16.78], [0.0, 0.0, 18.43], [0.0, 4.61, 18.43], [-0.0, 6.91, 20.07], [0.0, 2.3, 20.07], [-6.91, 2.3, 21.71], [-6.91, 6.91, 21.71], [-6.91, 4.61, 23.34], [-2.3, 4.61, 23.34], [0.0, 0.0, 24.98], [0.0, 4.61, 24.98], [-0.04, 6.88, 26.64], [-0.05, 2.32, 26.64], [-7.0, 2.32, 28.31], [-6.87, 7.01, 28.07], [-6.41, 4.75, 29.72], [-2.32, 4.35, 30.1], [-8.26, 5.65, 31.43], [-4.61, 4.61, 6.78], [-4.61, 1.98, 6.89], [-4.61, 7.24, 6.9], [-2.3, 6.91, 8.59], [-2.31, 2.3, 8.59], [-2.29, 9.21, 10.23], [-6.93, 9.21, 10.23], [-4.61, 4.61, 11.87], [-4.61, 0.0, 11.87], [-4.61, 2.3, 13.52], [-4.61, 6.91, 13.52], [-2.3, 6.91, 15.15], [-2.3, 2.3, 15.15], [-2.3, 0.0, 16.78], [-6.91, 0.0, 16.78], [-4.61, 4.61, 18.43], [-4.61, 0.0, 18.43], [-4.61, 2.3, 20.07], [-4.61, 6.91, 20.07], [-2.3, 6.91, 21.71], [-2.3, 2.3, 21.71], [-2.3, 0.0, 23.34], [-6.91, 0.0, 23.34], [-4.61, 4.61, 24.98], [-4.61, 0.0, 24.98], [-4.7, 2.29, 26.64], [-4.48, 6.93, 26.63], [-2.28, 6.6, 28.38], [-2.4, 2.28, 28.24], [-1.96, 9.08, 29.76], [-7.2, 9.19, 29.87], [-4.53, 9.17, 30.73], [-0.91, 8.41, 53.37], [-6.76, 1.41, 53.7], [-5.32, 3.71, 53.3], [-3.09, 7.58, 53.15], [-7.8, 8.84, 52.9], [-7.79, 3.3, 53.03], [-3.16, 4.56, 53.06], [-0.93, 3.8, 52.92], [-5.28, 8.36, 52.97], [-1.37, 1.47, 52.78], [-0.35, 6.09, 52.79], [-5.95, 6.08, 52.79], [-4.49, 1.42, 53.33], [-7.77, 6.14, 51.28], [-1.92, 7.0, 51.21], [-9.08, 0.59, 51.16], [-3.2, 1.52, 51.36], [-6.63, 2.55, 51.16], [-4.41, 5.24, 51.19], [-0.3, 6.13, 49.73], [-1.49, 1.56, 49.74], [-4.96, 1.56, 49.79], [-6.03, 6.17, 49.73], [-0.88, 3.84, 49.56], [-5.49, 8.48, 49.59], [-7.78, 8.99, 49.42], [-3.2, 7.92, 49.46], [-3.16, 4.38, 49.42], [-7.82, 3.32, 49.39], [-3.19, 6.15, 47.95], [-2.15, 0.21, 47.94], [-8.83, 7.48, 47.94], [-7.8, 1.54, 47.95], [-6.76, 4.82, 47.94], [-4.22, 2.87, 47.94], [-3.19, 7.93, 46.45], [-7.79, 8.98, 46.44], [-7.8, 3.32, 46.45], [-3.19, 4.37, 46.44], [-0.88, 3.85, 46.31], [-5.49, 8.46, 46.31], [-1.41, 1.54, 46.17], [-0.36, 6.15, 46.17], [-6.02, 6.15, 46.17], [-4.97, 1.54, 46.17], [-7.8, 6.15, 44.67], [-1.85, 7.19, 44.67], [-9.13, 0.51, 44.67], [-3.19, 1.54, 44.67], [-6.46, 2.58, 44.67], [-4.52, 5.12, 44.67], [-0.36, 6.15, 43.17], [-1.41, 1.55, 43.17], [-4.97, 1.54, 43.17], [-6.02, 6.15, 43.17], [-0.88, 3.85, 43.04], [-5.49, 8.46, 43.04], [-7.8, 8.98, 42.9], [-3.19, 7.93, 42.9], [-3.19, 4.37, 42.9], [-7.8, 3.32, 42.9], [-3.19, 6.15, 41.4], [-2.15, 0.21, 41.4], [-8.83, 7.48, 41.4], [-7.8, 1.54, 41.4], [-6.76, 4.82, 41.4], [-4.22, 2.87, 41.4], [-3.19, 7.93, 39.9], [-7.79, 8.98, 39.9], [-7.8, 3.32, 39.9], [-3.19, 4.37, 39.9], [-0.88, 3.85, 39.76], [-5.49, 8.46, 39.76], [-1.41, 1.54, 39.63], [-0.36, 6.15, 39.63], [-6.02, 6.15, 39.63], [-4.97, 1.54, 39.63], [-7.8, 6.15, 38.13], [-1.85, 7.19, 38.13], [-9.13, 0.51, 38.13], [-3.19, 1.54, 38.13], [-6.46, 2.58, 38.13], [-4.52, 5.12, 38.13], [-0.35, 6.14, 36.63], [-1.41, 1.54, 36.61], [-4.97, 1.52, 36.66], [-6.02, 6.14, 36.61], [-0.88, 3.84, 36.49], [-5.5, 8.45, 36.49], [-7.8, 8.97, 36.35], [-3.19, 7.96, 36.38], [-3.17, 4.4, 36.39], [-7.8, 3.31, 36.34], [-3.23, 6.2, 34.89], [-2.21, 0.21, 34.82], [-8.81, 7.43, 34.84], [-7.82, 1.54, 34.84], [-6.79, 4.8, 34.82], [-4.25, 2.88, 34.93], [-3.23, 7.94, 33.34], [-7.84, 8.97, 33.36], [-7.86, 3.31, 33.32], [-3.24, 4.39, 33.45], [-0.91, 3.77, 33.36], [-5.47, 8.44, 33.32], [-1.48, 1.45, 32.98], [-0.61, 6.12, 33.19], [-6.0, 6.11, 33.01], [-5.07, 1.57, 33.17], [-0.02, 0.21, 31.58], [-3.33, 2.32, 31.85], [-4.53, 4.87, 31.6]], "relaxed_positions_A": [[-9.22, 0.0, 6.78], [-9.22, 6.58, 6.89], [-0.0, 2.63, 6.9], [-6.91, 2.3, 8.59], [-6.92, 6.9, 8.59], [-6.9, 4.6, 10.23], [-2.32, 4.6, 10.23], [0.0, 0.0, 11.87], [0.0, 4.61, 11.87], [0.0, 6.91, 13.52], [0.0, 2.3, 13.52], [-6.91, 2.3, 15.15], [-6.91, 6.91, 15.15], [-6.91, 4.61, 16.78], [-2.3, 4.61, 16.78], [0.0, 0.0, 18.43], [0.0, 4.61, 18.43], [0.0, 6.91, 20.07], [0.0, 2.3, 20.07], [-6.91, 2.3, 21.71], [-6.91, 6.91, 21.71], [-6.91, 4.61, 23.34], [-2.3, 4.61, 23.34], [0.0, 0.0, 24.98], [0.0, 4.61, 24.98], [-0.03, 6.88, 26.61], [-0.05, 2.32, 26.63], [-7.01, 2.33, 28.33], [-6.86, 7.0, 28.07], [-6.41, 4.75, 29.72], [-2.37, 4.34, 30.09], [-8.27, 5.68, 31.43], [-4.61, 4.61, 6.78], [-4.61, 1.98, 6.89], [-4.61, 7.24, 6.9], [-2.3, 6.91, 8.59], [-2.31, 2.3, 8.59], [-2.29, 9.21, 10.23], [-6.93, 9.21, 10.23], [-4.61, 4.61, 11.87], [-4.61, 0.0, 11.87], [-4.61, 2.3, 13.52], [-4.61, 6.91, 13.52], [-2.3, 6.91, 15.15], [-2.3, 2.3, 15.15], [-2.3, 0.0, 16.78], [-6.91, 0.0, 16.78], [-4.61, 4.61, 18.43], [-4.61, 0.0, 18.43], [-4.61, 2.3, 20.07], [-4.61, 6.91, 20.07], [-2.3, 6.91, 21.71], [-2.3, 2.3, 21.71], [-2.3, 0.0, 23.34], [-6.91, 0.0, 23.34], [-4.61, 4.61, 24.98], [-4.61, 0.0, 24.98], [-4.72, 2.28, 26.62], [-4.48, 6.93, 26.61], [-2.26, 6.58, 28.37], [-2.41, 2.27, 28.21], [-1.96, 9.09, 29.73], [-7.21, 9.18, 29.88], [-4.54, 9.19, 30.73], [-0.93, 8.42, 53.39], [-6.77, 1.42, 53.72], [-5.33, 3.72, 53.32], [-3.1, 7.58, 53.17], [-7.81, 8.85, 52.92], [-7.8, 3.31, 53.05], [-3.17, 4.57, 53.08], [-0.95, 3.8, 52.94], [-5.29, 8.37, 52.99], [-1.38, 1.48, 52.8], [-0.36, 6.1, 52.81], [-5.97, 6.09, 52.81], [-4.5, 1.43, 53.35], [-7.78, 6.15, 51.31], [-1.93, 7.01, 51.23], [-9.09, 0.6, 51.18], [-3.22, 1.53, 51.38], [-6.64, 2.56, 51.18], [-4.42, 5.25, 51.21], [-0.32, 6.14, 49.75], [-1.5, 1.57, 49.77], [-4.97, 1.57, 49.82], [-6.04, 6.18, 49.75], [-0.9, 3.85, 49.58], [-5.5, 8.49, 49.61], [-7.8, 9.0, 49.44], [-3.21, 7.93, 49.48], [-3.18, 4.39, 49.45], [-7.83, 3.33, 49.42], [-3.2, 6.16, 47.97], [-2.16, 0.22, 47.97], [-8.85, 7.49, 47.97], [-7.81, 1.55, 47.97], [-6.77, 4.83, 47.97], [-4.24, 2.88, 47.97], [-3.2, 7.94, 46.47], [-7.81, 8.99, 46.47], [-7.81, 3.33, 46.47], [-3.2, 4.38, 46.47], [-0.89, 3.86, 46.33], [-5.5, 8.47, 46.33], [-1.42, 1.55, 46.2], [-0.37, 6.16, 46.2], [-6.03, 6.16, 46.2], [-4.98, 1.55, 46.2], [-7.81, 6.16, 44.69], [-1.87, 7.2, 44.69], [-9.14, 0.52, 44.7], [-3.2, 1.55, 44.69], [-6.48, 2.59, 44.69], [-4.53, 5.13, 44.7], [-0.37, 6.16, 43.19], [-1.42, 1.56, 43.19], [-4.98, 1.55, 43.19], [-6.03, 6.16, 43.19], [-0.9, 3.86, 43.06], [-5.51, 8.47, 43.06], [-7.81, 8.99, 42.92], [-3.2, 7.94, 42.92], [-3.2, 4.38, 42.92], [-7.81, 3.33, 42.92], [-3.2, 6.16, 41.42], [-2.16, 0.22, 41.42], [-8.85, 7.49, 41.42], [-7.81, 1.55, 41.42], [-6.77, 4.83, 41.42], [-4.24, 2.88, 41.42], [-3.2, 7.94, 39.92], [-7.81, 8.99, 39.92], [-7.81, 3.33, 39.92], [-3.2, 4.38, 39.92], [-0.89, 3.86, 39.78], [-5.5, 8.47, 39.78], [-1.42, 1.55, 39.65], [-0.37, 6.16, 39.65], [-6.03, 6.16, 39.65], [-4.98, 1.55, 39.65], [-7.81, 6.16, 38.15], [-1.87, 7.2, 38.15], [-9.14, 0.52, 38.15], [-3.2, 1.55, 38.15], [-6.48, 2.59, 38.15], [-4.53, 5.13, 38.15], [-0.36, 6.15, 36.64], [-1.42, 1.55, 36.64], [-4.99, 1.53, 36.67], [-6.04, 6.15, 36.63], [-0.88, 3.85, 36.51], [-5.53, 8.45, 36.51], [-7.82, 8.98, 36.35], [-3.22, 7.97, 36.42], [-3.18, 4.39, 36.41], [-7.81, 3.33, 36.35], [-3.24, 6.2, 34.93], [-2.21, 0.2, 34.87], [-8.84, 7.45, 34.84], [-7.83, 1.55, 34.84], [-6.81, 4.82, 34.83], [-4.25, 2.88, 34.93], [-3.22, 7.93, 33.38], [-7.83, 8.99, 33.36], [-7.85, 3.34, 33.33], [-3.24, 4.43, 33.47], [-0.93, 3.79, 33.35], [-5.45, 8.45, 33.33], [-1.46, 1.44, 33.06], [-0.64, 6.15, 33.16], [-6.02, 6.13, 33.01], [-5.05, 1.58, 33.16], [-0.06, 0.22, 31.59], [-3.26, 2.31, 31.88], [-4.53, 4.88, 31.61]], "largest_force_eV_per_A": 0.03}, "notes_on_the_results": {"warnings": ["HgCdTe₂'s bare levels, and so the dipole, are those of its partly filled plane, and may be far from a real surface's. So may the line-up, where the crystals hardly bond.", "PdS's bare levels, and so the dipole, are those of its partly filled plane, and may be far from a real surface's. So may the line-up, where the crystals hardly bond.", "In r²SCAN's narrower gaps the two crystals' bands overlap, so charge that passes between them may make the offsets too small.", "The joined cell has rearranged, moving an atom of Hg in HgCdTe₂ by 1.4 Å, and another search could end elsewhere.", "The crystals have begun to react or mix, and the values include that. These atoms have lost at least half of their shortest bonds to their own crystal, and are bonded to the other: 1 Hg of HgCdTe₂ (from Te to S).", "Alone, the slab of HgCdTe₂ has rearranged, moving an atom of Hg by 1.5 Å. Its bare levels are that slab's, and the work is measured against it.", "Alone, the slab of PdS has rearranged, moving an atom of Pd by 2.0 Å. Its bare levels are that slab's, and the work is measured against it."]}, "run_times": ["structure search with the learned potential PET-MAD and D3 (176 atoms): 537 s on 16 vCPUs (AMD EPYC).", "r²SCAN+rVV10 potentials and edges of a bulk crystal in our DFT code, 2 runs (4 to 16 atoms): 4 to 8 s each on 16 vCPUs (AMD EPYC, Intel Xeon).", "HSE06 band edges of a bulk crystal in our DFT code, 2 runs (4 to 16 atoms): 8 to 10 s each on 16 vCPUs (AMD EPYC).", "r²SCAN+rVV10 relaxation of a slab in our DFT code, 3 runs (64 to 176 atoms): 93 to 685 s each on 16 vCPUs (Intel Xeon).", "r²SCAN+rVV10 single point of a slab in our DFT code, 3 runs (64 to 176 atoms): 39 to 491 s each on 16 vCPUs (AMD EPYC, Intel Xeon)."]}